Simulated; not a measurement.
{"material": "C2/m HgCdO₂(100) on P-3m1 Li₂CeN₂(0001)", "family": "junctions of semiconductors and insulators", "design": {"substrate": "Li2CeN2", "film": "HgCdO2", "fit": 1}, "method": "One abrupt interface between two stoichiometric slabs in vacuum, at 0 K, with the film strained to the substrate. Indices are on the axes of each space group's standard setting. Each crystal was relaxed beforehand in r²SCAN+rVV10 in VASP. The learned potential PET-MAD ranked its faces and endings, and with D3 chose the arrangement, and but for magnetic metals and some other magnets set the film's thinning and inner displacements and each slab's far face, which DFT holds as they are. r²SCAN+rVV10 in our DFT code (PAW, 480 eV, dipole correction) relaxed up to 6 Å on each side of the interface, and the same atoms of each slab alone, for up to three pairs of endings. The values are those of the pair with the highest work of separation less the cost of its two cuts, which is the potential's less what the bare slabs gain in DFT. Band edges are those of the unstrained bulk crystals in HSE06, plus any spin–orbit shift from r²SCAN in VASP, lined up by the atoms' potentials in each slab's middle, and followed to the interface along any field there.", "check_against_measurements": {"summary": "The valence offsets were compared with published measurements on 103 pairs, whatever face was measured, and the conduction offsets on 40, many of them derived from measured gaps. They were 0.91 and 0.93 eV off (root mean square). Half of the valence offsets were within 0.38 eV, but 19 missed by over 1 eV, and the worst by 3.9 eV. Sorted afterwards, those with a face that is said to be made neutral by a partly filled plane, or with a warning of a field, did no better than predicting no change, and those with a gap of over 6 eV were about 1.2 eV off. The work and the dipole are unchecked. About a fifth of the library was added after this comparison: most of its magnets, ordered alloys and semimetals, every crystal of over 24 atoms, and those with Pr, Nd or a noble gas.", "properties": {"valence offset": {"bar": "missed, with a mean error in a change of 0.92 eV, against a bar of 0.35 and 1.76 for predicting no change", "least_change_taken_as_resolved": "0.95 eV"}, "conduction offset": {"bar": "missed, with a mean error in a change of 0.70 eV, against a bar of 0.35 and 1.42 for predicting no change", "least_change_taken_as_resolved": "0.95 eV"}}}, "known_limit": "Our DFT code often warns that a k-mesh, which is shifted off Γ, lacks the crystal's symmetry. For 107 bulk crystals with that warning, the HSE06 gaps were within 0.1 eV of VASP's. Its effect on the slabs is untested.", "warnings": ["Nothing tests how far the two crystals would react in time, or whether this interface could be grown. Other faces, endings or oxygen contents can give very different values."], "caution": "Some of these results are doubtful; see the notes after them.", "substrate": {"formula": "Li2CeN2", "space_group": "P-3m1", "lattice_lengths_A": [3.569, 3.569, 5.428], "face": "(0001)", "cells_in_the_ending": 1, "outer_planes_before_relaxing": "Li, N at 0.9 Å, Ce at 2.1 Å", "on_the_relaxed_bare_face": "each element's outermost atom lies at a depth of 0.0 Å for Li, 0.9 Å for N and 2.1 Å for Ce", "hse06_gap_eV": 2.68, "r2scan_rvv10_gap_without_spin_orbit_coupling_eV": 1.44, "spin_orbit_coupling_included": true, "bare_ionisation_energy_eV": 3.29, "bare_electron_affinity_eV": 0.61}, "film": {"formula": "HgCdO2", "space_group": "C2/m", "lattice_lengths_A": [6.019, 3.463, 6.466], "face": "(100)", "cells_in_the_ending": 1, "outer_planes_before_relaxing": "O, HgCd at 0.7 Å, O at 1.4 Å, O at 2.9 Å", "on_the_relaxed_bare_face": "each element's outermost atom lies at a depth of 0.0 Å for O, 0.7 Å for Hg and 0.7 Å for Cd", "note": "The lattice lengths are the unstrained crystal's, and the bare levels the strained film's.", "hse06_gap_eV": 1.85, "r2scan_rvv10_gap_without_spin_orbit_coupling_eV": 0.79, "spin_orbit_coupling_included": true, "bare_ionisation_energy_eV": 6.6, "bare_electron_affinity_eV": 4.75}, "fit": "1 cell of HgCdO₂(100) on 2 of Li₂CeN₂(0001), with [010] along [11-20], in 22.1 Å² and 82 atoms; the film is strained by +3.1% and −4.4% in the plane and +1.8% along its normal", "values": {"valence_offset_eV": -1.43, "conduction_offset_eV": -2.26, "work_of_separation_J_per_m2": 0.88, "shortest_distance_across_A": 2.06, "interface_dipole_eV": 1.89, "alignment": "staggered (type II), with the lower conduction edge in HgCdO₂ and the higher valence edge in Li₂CeN₂"}, "standard_errors": {"valence_offset_eV": 0.2, "conduction_offset_eV": 0.2, "interface_dipole_eV": 0.2}, "definitions": {"valence_offset_eV": "The film's valence edge less the substrate's.", "conduction_offset_eV": "The film's conduction edge less the substrate's.", "work_of_separation_J_per_m2": "The energy to part the interface into two relaxed slabs, with the film still strained.", "shortest_distance_across_A": "The shortest distance between an atom of the substrate and one of the film.", "interface_dipole_eV": "How far joining raises the film's levels against the substrate's, from where a common vacuum level puts them.", "standard_errors": "Rough allowances for tied endings, a field in a slab, charge in r²SCAN's bands or a semimetal's gap on the k-mesh. They aren't statistical, and leave out the method's own error."}, "search": ["the learned potential PET-MAD, with D3's dispersion, relaxed 32 placings, and has a work of separation of 1.39 J/m² for this one", "Li₂CeN₂ ends, before relaxing and in one cell of its face, in Li, N at 0.9 Å, Ce at 2.1 Å", "HgCdO₂ ends, before relaxing and in one cell of its face, in O, HgCd at 0.7 Å, O at 1.4 Å, O at 2.9 Å"], "other_endings": [], "bonding": "shortest distance across 2.06 Å (O–Li, the film's atom first); contacts within 1.17 times their covalent radii and 0.7 Å of both atoms' shortest: O–Li 9.1 per nm² at 2.06–2.20 Å, Hg–Li 4.5 per nm² at 2.83 Å, Cd–Li 4.5 per nm² at 2.86 Å", "structure": {"cell_A": [[3.569, 0.0, 0.0], [0.0, 6.182, 0.0], [0.0, 0.0, 64.0]], "symbols": "Li N Ce N Li Li N Ce N Li Li N Ce N Li Li N Ce N Li Li N Ce N Li Li N Ce N Li Li N Ce N Li Li N Ce N Li Li N Ce N Li Li N Ce N Li O Hg Cd O O Hg Cd O O Hg Cd O O Hg Cd O O Hg Cd O O Hg Cd O O Hg Cd O O Hg Cd O", "substrate_atoms": 50, "positions_from_the_learned_potential_A": [[1.79, 1.03, 7.32], [0.0, 2.06, 8.18], [0.01, 0.0, 9.43], [1.79, 1.03, 10.65], [3.57, 2.06, 11.57], [1.78, 1.03, 12.65], [-0.0, 2.06, 13.56], [0.0, 0.0, 14.8], [1.78, 1.03, 16.03], [-0.0, 2.06, 16.94], [1.78, 1.03, 18.08], [-0.0, 2.06, 18.99], [0.0, 0.0, 20.22], [1.78, 1.03, 21.46], [-0.0, 2.06, 22.37], [1.78, 1.03, 23.51], [-0.0, 2.06, 24.42], [0.0, 0.0, 25.65], [1.78, 1.03, 26.89], [-0.0, 2.06, 27.8], [1.78, 1.08, 28.9], [3.57, 2.06, 29.79], [3.56, 6.17, 30.96], [1.78, 1.03, 32.18], [0.01, 1.58, 33.35], [0.01, 4.12, 7.32], [1.79, 5.15, 8.18], [1.79, 3.1, 9.43], [0.0, 4.12, 10.65], [1.78, 5.15, 11.57], [3.57, 4.12, 12.65], [1.78, 5.15, 13.56], [1.78, 3.09, 14.8], [3.57, 4.12, 16.03], [1.78, 5.15, 16.94], [3.57, 4.12, 18.08], [1.78, 5.15, 18.99], [1.78, 3.09, 20.22], [3.57, 4.12, 21.46], [1.78, 5.15, 22.37], [3.57, 4.12, 23.51], [1.78, 5.15, 24.42], [1.78, 3.09, 25.65], [3.57, 4.12, 26.89], [1.78, 5.15, 27.8], [0.0, 4.08, 28.91], [1.78, 5.15, 29.77], [1.79, 3.09, 31.11], [0.01, 4.15, 32.14], [1.7, 5.46, 33.23], [1.81, 0.49, 56.68], [1.81, 2.33, 56.02], [0.03, 5.56, 55.95], [1.81, 4.19, 55.36], [0.02, 6.13, 53.76], [0.03, 1.76, 53.02], [1.81, 4.85, 53.1], [0.02, 3.59, 52.31], [1.8, 5.66, 50.94], [1.81, 1.26, 50.14], [0.02, 4.35, 50.14], [1.81, 3.03, 49.34], [0.02, 4.94, 47.97], [0.02, 0.54, 47.18], [1.81, 3.63, 47.18], [0.02, 2.31, 46.38], [1.8, 4.23, 45.01], [1.81, 6.0, 44.21], [0.02, 2.91, 44.21], [1.81, 1.59, 43.41], [0.02, 3.51, 42.04], [0.02, 5.28, 41.24], [1.81, 2.19, 41.24], [0.02, 0.87, 40.44], [1.81, 2.92, 39.01], [1.81, 4.75, 38.3], [0.03, 1.66, 38.35], [1.81, 0.41, 37.59], [0.02, 2.34, 35.83], [0.03, 4.22, 35.21], [1.82, 1.02, 35.51], [0.07, 6.09, 34.5]], "relaxed_positions_A": [[1.79, 1.03, 7.32], [0.0, 2.06, 8.18], [0.01, 0.0, 9.43], [1.79, 1.03, 10.65], [3.57, 2.06, 11.57], [1.78, 1.03, 12.65], [0.0, 2.06, 13.56], [0.0, 0.0, 14.8], [1.78, 1.03, 16.03], [0.0, 2.06, 16.94], [1.78, 1.03, 18.08], [0.0, 2.06, 18.99], [0.0, 0.0, 20.22], [1.78, 1.03, 21.46], [0.0, 2.06, 22.37], [1.78, 1.03, 23.51], [0.0, 2.06, 24.42], [0.0, 0.0, 25.65], [1.78, 1.03, 26.89], [0.0, 2.06, 27.8], [1.78, 1.09, 28.92], [3.57, 2.05, 29.84], [3.56, 6.18, 30.99], [1.79, 1.05, 32.28], [0.02, 1.6, 33.32], [0.01, 4.12, 7.32], [1.79, 5.15, 8.18], [1.79, 3.1, 9.43], [0.0, 4.12, 10.65], [1.78, 5.15, 11.57], [3.57, 4.12, 12.65], [1.78, 5.15, 13.56], [1.78, 3.09, 14.8], [3.57, 4.12, 16.03], [1.78, 5.15, 16.94], [3.57, 4.12, 18.08], [1.78, 5.15, 18.99], [1.78, 3.09, 20.22], [3.57, 4.12, 21.46], [1.78, 5.15, 22.37], [3.57, 4.12, 23.51], [1.78, 5.15, 24.42], [1.78, 3.09, 25.65], [3.57, 4.12, 26.89], [1.78, 5.15, 27.8], [0.0, 4.07, 28.94], [1.78, 5.15, 29.82], [1.79, 3.09, 31.18], [0.01, 4.15, 32.3], [1.71, 5.44, 33.24], [1.82, 0.39, 56.62], [1.82, 2.23, 55.96], [0.04, 5.46, 55.89], [1.82, 4.09, 55.3], [0.03, 6.03, 53.7], [0.04, 1.66, 52.96], [1.82, 4.75, 53.04], [0.04, 3.49, 52.25], [1.81, 5.56, 50.88], [1.82, 1.16, 50.08], [0.03, 4.25, 50.08], [1.82, 2.93, 49.28], [0.03, 4.85, 47.91], [0.03, 0.44, 47.12], [1.82, 3.53, 47.12], [0.03, 2.21, 46.32], [1.81, 4.13, 44.95], [1.82, 5.9, 44.15], [0.03, 2.81, 44.15], [1.82, 1.49, 43.35], [0.03, 3.41, 41.98], [0.03, 5.18, 41.18], [1.82, 2.09, 41.18], [0.03, 0.77, 40.38], [1.82, 2.9, 39.03], [1.82, 4.73, 38.28], [0.03, 1.66, 38.27], [1.82, 0.39, 37.56], [0.02, 2.38, 35.95], [0.02, 4.21, 35.14], [1.83, 1.06, 35.45], [0.08, 6.13, 34.55]], "largest_force_eV_per_A": 0.035}, "notes_on_the_results": {"warnings": ["In r²SCAN's narrower gaps the two crystals' bands overlap, so charge that passes between them may make the offsets too small."]}, "run_times": ["structure search with the learned potential PET-MAD and D3 (82 atoms): 138 s on 16 vCPUs (AMD EPYC).", "r²SCAN+rVV10 potentials and edges of a bulk crystal in our DFT code (5 atoms): 5 s on 16 vCPUs (Intel Xeon).", "HSE06 band edges of a bulk crystal in our DFT code (5 atoms): 19 s on 16 vCPUs (AMD EPYC).", "r²SCAN+rVV10 potentials and edges of a bulk crystal in our DFT code (4 atoms): 4 s on 16 vCPUs (AMD EPYC).", "HSE06 band edges of a bulk crystal in our DFT code (4 atoms): 6 s on 16 vCPUs (AMD EPYC).", "r²SCAN+rVV10 relaxation of a slab in our DFT code, 2 runs (50 to 82 atoms): 245 to 1,482 s each on 16 vCPUs (AMD EPYC).", "r²SCAN+rVV10 single point of a slab in our DFT code, 2 runs (50 to 82 atoms): 95 to 518 s each on 16 vCPUs (AMD EPYC).", "r²SCAN+rVV10 relaxation of a slab in our DFT code (32 atoms): 40 s on 16 vCPUs (AMD EPYC).", "r²SCAN+rVV10 single point of a slab in our DFT code (32 atoms): 19 s on 16 vCPUs (AMD EPYC)."]}